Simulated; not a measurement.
{"formula": "NpHAt2", "space_group": "R3m", "property": "orbital make-up of the electronic states", "method": {"name": "r²SCAN+rVV10, with Löwdin's projections of the states", "program": "our DFT code", "known_error": "In our tests on 61 crystals, our DFT code and VASP agreed within 0.05 eV on a centre and 1 point on a share nine times in ten, but another choice of orbitals often changes a share by 10 to 60% of itself, and typically moves a centre by 0.1 eV, or by 0.3 for an early metal's d and 0.7 for a metal's p."}, "notes": ["Our DFT code projects the states on free atoms' orbitals, made orthogonal by Löwdin's method, and our own script averages over energy, so counts and shares are approximate.", "A shell's centre is the mean energy of the middle 80% of its filled states, over all its element's atoms, and its marks are the means around their 10% and 90% points. Its count includes its share of the bonds, so a formally empty shell has one too.", "Energies are from the valence-band top, and states are counted down to −12 eV, or −17 for Np 6d and At 6p. A shell may have gaps between its marks, so its centre is a mean and needn't be a level. Weight in a distant band can pull a mark far out, and the centre too.", "In reality the 5f states of Np are much changed by spin–orbit coupling and by correlation, which are left out, so their figures are only a rough guide.", "The shares of the highest filled and the lowest empty state are means over any states that are degenerate with them. Those within 0.3 eV can differ, since a flatter band nearby can outweigh that state.", "The rest of the states lies in shells that aren't named, such as most elements' outer s, or in no orbital, as between the atoms. Most metals' empty p shells aren't projected on, so their neighbours' counts and shares take in part of that weight.", "The d shell of Np is wide enough to take in part of the neighbours' states, so its weight in the filled states can be too high.", "These states are calculated without spin–orbit coupling, which would split At 6p.", "The remaining notes are on the crystal's structure and ground state.", "Nearly all the compounds of At from which the hull is built are copies of like elements' compounds, so a missing competing phase is likelier than usual.", "Spin–orbit coupling, left out unless a result names it, is strong in At. In our r²SCAN tests it raised four astatides' formation energies by 0.2 eV per At atom, lowered KAtF₄'s by as much, and narrowed the astatides' gaps by up to 0.9 eV.", "A partly filled 5f shell has several states in r²SCAN, and a calculation can end in one that is up to 0.1 eV per atom above the lowest, with another gap and another ranking of the magnetic orders.", "The ground state's moments on neptunium are the spins alone, without the orbital moments that spin–orbit coupling brings. The real moments on neptunium, and their order, may be quite different, or they may vanish.", "r²SCAN puts the filled 5f levels of neptunium too high and the empty ones too low, so the real gap may be much wider than r²SCAN's.", "With spin–orbit coupling a gap in r²SCAN+rVV10 is usually too narrow, so it needn't be nearer the real one than the gap without.", "r²SCAN+rVV10 can choose the wrong magnetic order, or give one to a crystal that really has none."], "caution": "The crystal's structure or ground state is in some doubt; see the notes after the results.", "values": {"filled_shells": {"Np 6d": {"electrons_per_atom": 2.1, "centre_eV": -2.99, "lower_mark_eV": -9.5, "upper_mark_eV": -1.5}, "Np 5f": {"electrons_per_atom": 4.2, "centre_eV": -0.24, "lower_mark_eV": -1.3, "upper_mark_eV": -0.1}, "H 1s": {"electrons_per_atom": 1.1, "centre_eV": -3.27, "lower_mark_eV": -4.8, "upper_mark_eV": -1.8}, "At 6p": {"electrons_per_atom": 5.1, "centre_eV": -2.53, "lower_mark_eV": -4.0, "upper_mark_eV": -1.5}}, "shares_within_0.3_eV_of_the_valence_band_top_percent": {"Np 5f": 92, "At 6p": 6, "Np 6d": 2}, "shares_within_0.3_eV_of_the_conduction_band_bottom_percent": {"Np 5f": 81, "Np 6d": 13, "At 6p": 4, "the rest": 2}, "shares_of_the_highest_filled_state_percent": {"Np 5f": 79, "At 6p": 17, "Np 6d": 4}, "shares_of_the_lowest_empty_state_percent": {"Np 5f": 62, "Np 6d": 27, "At 6p": 6, "H 1s": 1, "the rest": 4}}, "structure": {"cell": {"a": 4.15, "c": 24.022}, "sites": [["Np", "3a", 0, 0, 0], ["H", "3a", 0, 0, 0.3321], ["At", "3a", 0, 0, 0.5726], ["At", "3a", 0, 0, 0.7608]], "relaxed_in": "r²SCAN+rVV10", "starting_structure": "a guess, made by putting other elements into another crystal's structure, with its cell estimated from like compounds, by learned potentials and a fit to DFT's volumes"}, "ground_state": {"method": "r²SCAN+rVV10", "program": "our DFT code", "energy_above_hull_meV_per_atom": 0, "magnetic_order": "antiferromagnetic", "kind_of_order_is_decided_in_this_method": false}, "notes_on_the_results": {"notes": ["The remaining notes are on the crystal's structure and ground state.", "The crystal's relaxation began in space group Cm with 4 atoms in the primitive cell, and ended within 0.03 Å of the higher symmetry of space group R3m.", "The ground state's band edges weren't searched for again with spin–orbit coupling, so its gap with that may be too wide.", "Its orders lie further apart than couplings of spins could put them, mostly by their fillings of the 5f orbitals, so the order is in doubt."]}, "run_times": {"this_property": ["Our DFT code, r²SCAN+rVV10 single point with density of states (16 atoms, 36 k-points, 392-point k-mesh for the density of states, spin-polarised): 24 min on 16 vCPUs (Intel Xeon)."]}}